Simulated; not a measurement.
{"formula": "BaAuSF", "space_group": "Cmme", "property": "orbital make-up of the electronic states", "method": {"name": "r²SCAN, with Löwdin's projections of the states", "program": "our DFT code", "known_error": "In our tests on 61 crystals, our DFT code and VASP agreed within 0.05 eV on a centre and 1 point on a share nine times in ten, but another choice of orbitals often changes a share by 10 to 60% of itself, and typically moves a centre by 0.1 eV, or by 0.3 for an early metal's d and 0.7 for a metal's p."}, "notes": ["Our DFT code projects the states on free atoms' orbitals, made orthogonal by Löwdin's method, and our own script averages over energy, so counts and shares are approximate.", "A shell's centre is the mean energy of the middle 80% of its filled states, over all its element's atoms, and its marks are the means around their 10% and 90% points. Its count includes its share of the bonds, so a formally empty shell has one too.", "What a shell has below the lowest energy that is counted, as in the 2s bands of N, O and F, is left out, so its count can be short.", "Energies are from the valence-band top, and states are counted down to −12 eV, or −17 for Ba 5p. A shell may have gaps between its marks, so its centre is a mean and needn't be a level. Weight in a distant band can pull a mark far out, and the centre too.", "The shares of the highest filled and the lowest empty state are means over any states that are degenerate with them. Those within 0.3 eV can differ, since a flatter band nearby can outweigh that state.", "The empty d shell of Ba is projected on for the shares, and not for the counts.", "The d shell of Ba is wide enough to take in part of the neighbours' states, so its weight in the filled states can be too high.", "These states are calculated without spin–orbit coupling, which would split Au 5d and Ba 5p.", "The remaining notes are on the crystal's structure and ground state.", "In our tests on compounds of Rh, Ir, Pd, Pt or Au with oxygen or a halogen, the gap in r²SCAN was typically 30 to 50% narrower than HSE06's, which may itself be too wide.", "With spin–orbit coupling a gap in r²SCAN is usually too narrow, so it needn't be nearer the real one than the gap without."], "caution": "Some of these results are doubtful; see the notes after them.", "structure": {"cell": {"a": 6.247, "b": 6.217, "c": 9.185}, "sites": [["Ba", "4g", 0, 0.25, 0.3389], ["Au", "4e", 0.25, 0.25, 0], ["S", "4g", 0, 0.25, 0.8078], ["F", "4b", 0.25, 0, 0.5]], "relaxed_in": "r²SCAN", "starting_structure": "a guess, made by putting other elements into another crystal's structure, and relaxing or resizing it with learned potentials"}, "values": {"filled_shells": {"Ba 5p": {"electrons_per_atom": 6.0, "centre_eV": -12.74, "lower_mark_eV": -13.2, "upper_mark_eV": -11.8}, "Au 5d": {"electrons_per_atom": 9.6, "centre_eV": -3.69, "lower_mark_eV": -5.3, "upper_mark_eV": -1.8}, "S 3p": {"electrons_per_atom": 5.0, "centre_eV": -2.98, "lower_mark_eV": -5.8, "upper_mark_eV": -1.0}, "F 2p": {"electrons_per_atom": 5.7, "centre_eV": -5.23, "lower_mark_eV": -5.5, "upper_mark_eV": -4.9}}, "shares_within_0.3_eV_of_the_valence_band_top_percent": {"Au 5d": 46, "S 3p": 36, "Ba 5d": 3, "the rest": 15}, "shares_within_0.3_eV_of_the_conduction_band_bottom_percent": {"Ba 5d": 40, "S 3p": 3, "F 2p": 2, "Au 5d": 1, "the rest": 55}, "shares_of_the_highest_filled_state_percent": {"Au 5d": 47, "S 3p": 38, "Ba 5d": 3, "the rest": 12}, "shares_of_the_lowest_empty_state_percent": {"Ba 5d": 32, "the rest": 68}}, "ground_state": {"method": "r²SCAN", "program": "our DFT code", "energy_above_hull_meV_per_atom": 0, "magnetic_order": "none"}, "notes_on_the_results": {"notes": ["The highest energy at which Ba 5p holds most of the states is −12.21 eV, and the next band begins 5.85 eV above that.", "The rest of the states lies in shells that aren't named, such as most elements' outer s, or in no orbital, as between the atoms. At the conduction-band bottom it is so large that the named shells are a poor description. Most metals' empty p shells aren't projected on, so their neighbours' counts and shares take in part of that weight."]}, "run_times": {"this_property": ["Our DFT code, r²SCAN single point with density of states, 2 runs (8 atoms, 108 k-points, 1,014-point k-mesh for the density of states): 10 to 12 s each on 16 vCPUs (AMD EPYC).", "Of these, the runs added for the analysis of the shells (methods run: r²SCAN) used 3.2 vCPU-minutes.", "Of these, the runs added for the analysis of the band edges (methods run: r²SCAN) used 2.7 vCPU-minutes.", "A calculation may also rest on runs that weren't added for it."]}}